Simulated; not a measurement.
{"series": "Core-level shifts of N in cuprite Cu₂O", "what_changes": "its site, its partner and the charge", "about": "These values are gathered from the members' own records, and the series may have further members that aren't given here. A pair of members is compared in the methods that have both. The methods disagree on it if two put it in opposite orders, each by more than any stated margin, and it's otherwise too close to tell if one is within that margin. Signs are counted likewise. A percentage is null where the mean size is within the margin. Agreement between methods doesn't show that they're right.", "quantities": [{"quantity": "its N 1s shift, against the line of N_O(-1) in the same crystal, in eV", "methods_and_checks": ["Each is a ΔSCF shift in VASP, with a whole core hole, on r²SCAN's structure in a cell of 120 sites, and is positive for a higher binding energy. A small v is a vacancy. This method missed its lab check: r²SCAN's shifts of hosts' atoms were a mean 56% off those measured for the same bonds at surfaces, at interfaces and in films, mostly too large at charged defects and too small at neutral ones, and its shifts of guests were 89% off. That of Si–H in silicon had the wrong sign, and no metal's line was checked."], "members": [{"member": "Cl_O–N_O(0)", "note": "The N has 5 Cu at 1.82 to 1.89 Å.", "r²SCAN": 1.32, "HSE06": 1.42, "PBEsol": 1.3}, {"member": "N_O–H_i(0)", "note": "The N has 1 H at 1.05 Å and 4 Cu at 1.84 to 1.92 Å.", "r²SCAN": 2.1, "HSE06": 2.29, "PBEsol": 1.9}, {"member": "N_O–Zn_Cu(0)", "note": "The N has 3 Cu at 1.82 Å and 1 Zn at 1.83 Å.", "r²SCAN": 0.92, "HSE06": 1.07, "PBEsol": 0.86}, {"member": "N_O–v_O(-1)", "note": "The N has 4 Cu at 1.81 Å.", "r²SCAN": 0.1, "HSE06": 0.13, "PBEsol": 0.09}], "agreement": {"margin": 0.1, "all methods": {"on_each_member's_sign": {"agree": 3, "disagree": 0, "too_close_to_tell": 1}, "on_each_pair's_order": {"agree": 6, "disagree": 0}}, "HSE06 against r²SCAN": {"on_each_member's_sign": {"agree": 3, "disagree": 0, "too_close_to_tell": 1}, "on_each_pair's_order": {"agree": 6, "disagree": 0}, "mean_difference": 0.117, "mean_absolute_difference_as_percent_of_the_mean_size": 10.6, "mean_absolute_difference_in_changes_between_members_as_percent_of_their_mean_size": 8.3}, "PBEsol against r²SCAN": {"on_each_member's_sign": {"agree": 3, "disagree": 0, "too_close_to_tell": 1}, "on_each_pair's_order": {"agree": 6, "disagree": 0}, "mean_difference": -0.0725, "mean_absolute_difference_as_percent_of_the_mean_size": 6.5, "mean_absolute_difference_in_changes_between_members_as_percent_of_their_mean_size": 9.5}}}]}